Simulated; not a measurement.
{"material": "P6₃mc BeO(11-20) on F-43m GaSb(110)", "family": "junctions of semiconductors and insulators", "design": {"substrate": "GaSb", "film": "BeO", "fit": 1}, "method": "One abrupt interface between two stoichiometric slabs in vacuum, at 0 K, with the film strained to the substrate. Indices are on the axes of each space group's standard setting. Each crystal was relaxed beforehand in r²SCAN+rVV10 in VASP. The learned potential PET-MAD ranked its faces and endings, and with D3 chose the arrangement, and but for magnetic metals and some other magnets set the film's thinning and inner displacements and each slab's far face, which DFT holds as they are. r²SCAN+rVV10 in our DFT code (PAW, 480 eV, dipole correction) relaxed up to 6 Å on each side of the interface, and the same atoms of each slab alone, for up to three pairs of endings. The values are those of the pair with the highest work of separation less the cost of its two cuts, which is the potential's less what the bare slabs gain in DFT. Band edges are those of the unstrained bulk crystals in HSE06, plus any spin–orbit shift from r²SCAN in VASP, lined up by the atoms' potentials in each slab's middle, and followed to the interface along any field there.", "check_against_measurements": {"summary": "The valence offsets were compared with published measurements on 103 pairs, whatever face was measured, and the conduction offsets on 40, many of them derived from measured gaps. They were 0.91 and 0.93 eV off (root mean square). Half of the valence offsets were within 0.38 eV, but 19 missed by over 1 eV, and the worst by 3.9 eV. Sorted afterwards, those with a face that is said to be made neutral by a partly filled plane, or with a warning of a field, did no better than predicting no change, and those with a gap of over 6 eV were about 1.2 eV off. The work and the dipole are unchecked. About a fifth of the library was added after this comparison: most of its magnets, ordered alloys and semimetals, every crystal of over 24 atoms, and those with Pr, Nd or a noble gas.", "properties": {"valence offset": {"bar": "missed, with a mean error in a change of 0.92 eV, against a bar of 0.35 and 1.76 for predicting no change", "least_change_taken_as_resolved": "0.95 eV"}, "conduction offset": {"bar": "missed, with a mean error in a change of 0.70 eV, against a bar of 0.35 and 1.42 for predicting no change", "least_change_taken_as_resolved": "0.95 eV"}}}, "known_limit": "Our DFT code often warns that a k-mesh, which is shifted off Γ, lacks the crystal's symmetry. For 107 bulk crystals with that warning, the HSE06 gaps were within 0.1 eV of VASP's. Its effect on the slabs is untested.", "warnings": ["Nothing tests how far the two crystals would react in time, or whether this interface could be grown. Other faces, endings or oxygen contents can give very different values."], "substrate": {"formula": "GaSb", "space_group": "F-43m", "lattice_lengths_A": [6.11, 6.11, 6.11], "face": "(110)", "cells_in_the_ending": 1, "outer_planes_before_relaxing": "GaSb, GaSb at 2.2 Å", "on_the_relaxed_bare_face": "each element's outermost atom lies at a depth of 0.0 Å for Sb and 0.8 Å for Ga", "hse06_gap_eV": 0.61, "r2scan_rvv10_gap_without_spin_orbit_coupling_eV": 0.49, "spin_orbit_coupling_included": true, "bare_ionisation_energy_eV": 4.56, "bare_electron_affinity_eV": 3.95}, "film": {"formula": "BeO", "space_group": "P6_3mc", "lattice_lengths_A": [2.689, 2.689, 4.366], "face": "(11-20)", "cells_in_the_ending": 1, "outer_planes_before_relaxing": "Be₂O₂, Be₂O₂ at 1.3 Å, Be₂O₂ at 2.7 Å", "on_the_relaxed_bare_face": "each element's outermost atom lies at a depth of 0.0 Å for O and 0.2 Å for Be", "note": "The lattice lengths are the unstrained crystal's, and the bare levels the strained film's.", "hse06_gap_eV": 9.59, "r2scan_rvv10_gap_without_spin_orbit_coupling_eV": 8.51, "spin_orbit_coupling_included": false, "bare_ionisation_energy_eV": 8.51, "bare_electron_affinity_eV": -1.08}, "fit": "4 cells of BeO(11-20) on 3 of GaSb(110), with [0001] along [1-10], in 79.2 Å² and 258 atoms; the film is strained by −1.1% and −1.6% in the plane and +0.8% along its normal", "values": {"valence_offset_eV": -3.91, "conduction_offset_eV": 5.07, "work_of_separation_J_per_m2": 0.21, "shortest_distance_across_A": 3.1, "interface_dipole_eV": 0.03, "alignment": "straddling (type I), with the lower conduction edge in GaSb and the higher valence edge in GaSb"}, "standard_errors": {}, "definitions": {"valence_offset_eV": "The film's valence edge less the substrate's.", "conduction_offset_eV": "The film's conduction edge less the substrate's.", "work_of_separation_J_per_m2": "The energy to part the interface into two relaxed slabs, with the film still strained.", "shortest_distance_across_A": "The shortest distance between an atom of the substrate and one of the film.", "interface_dipole_eV": "How far joining raises the film's levels against the substrate's, from where a common vacuum level puts them."}, "search": ["the learned potential PET-MAD, with D3's dispersion, relaxed 32 placings, and has a work of separation of 0.23 J/m² for this one", "GaSb ends, before relaxing and in one cell of its face, in GaSb, GaSb at 2.2 Å", "BeO ends, before relaxing and in one cell of its face, in Be₂O₂, Be₂O₂ at 1.3 Å, Be₂O₂ at 2.7 Å"], "other_endings": [], "bonding": "shortest distance across 3.10 Å (O–Sb, the film's atom first); contacts within 1.17 times their covalent radii and 0.7 Å of both atoms' shortest: none", "structure": {"cell_A": [[4.32, 0.0, 0.0], [0.0, 18.329, 0.0], [0.0, 0.0, 53.76]], "symbols": "Ga Sb Ga Sb Ga Sb Ga Sb Ga Sb Ga Sb Ga Sb Ga Sb Ga Sb Ga Sb Ga Sb Ga Sb Ga Sb Ga Sb Ga Sb Ga Sb Ga Sb Ga Sb Ga Sb Ga Sb Ga Sb Ga Sb Ga Sb Ga Sb Ga Sb Ga Sb Ga Sb Ga Sb Ga Sb Ga Sb Ga Sb Ga Sb Ga Sb Be Be O O Be Be O O Be Be O O Be Be O O Be Be O O Be Be O O Be Be O O Be Be O O Be Be O O Be Be O O Be Be O O Be Be O O Be Be O O Be Be O O Be Be O O Be Be O O Be Be O O Be Be O O Be Be O O Be Be O O Be Be O O Be Be O O Be Be O O Be Be O O Be Be O O Be Be O O Be Be O O Be Be O O Be Be O O Be Be O O Be Be O O Be Be O O Be Be O O Be Be O O Be Be O O Be Be O O Be Be O O Be Be O O Be Be O O Be Be O O Be Be O O Be Be O O Be Be O O Be Be O O Be Be O O Be Be O O Be Be O O Be Be O O", "substrate_atoms": 66, "positions_from_the_learned_potential_A": [[4.31, 0.46, 7.72], [2.15, 1.74, 6.94], [2.16, 3.03, 9.27], [0.0, 4.57, 9.4], [0.0, 0.01, 11.54], [2.16, 1.55, 11.51], [2.16, 3.05, 13.69], [0.0, 4.58, 13.69], [0.0, 0.0, 15.85], [2.16, 1.53, 15.85], [2.16, 3.05, 18.01], [0.0, 4.58, 18.01], [0.0, 0.0, 20.17], [2.16, 1.53, 20.17], [2.16, 3.05, 22.33], [0.0, 4.58, 22.33], [0.0, 0.0, 24.5], [2.16, 1.54, 24.49], [2.15, 3.02, 26.7], [4.31, 4.57, 26.59], [4.3, 0.52, 28.4], [2.14, 1.85, 29.07], [4.31, 6.57, 7.72], [2.15, 7.85, 6.94], [2.16, 9.14, 9.27], [0.0, 10.68, 9.4], [0.0, 6.12, 11.54], [2.16, 7.66, 11.51], [2.16, 9.16, 13.69], [0.0, 10.69, 13.69], [0.0, 6.11, 15.85], [2.16, 7.64, 15.85], [2.16, 9.16, 18.01], [0.0, 10.69, 18.01], [0.0, 6.11, 20.17], [2.16, 7.64, 20.17], [2.16, 9.16, 22.33], [0.0, 10.69, 22.33], [0.0, 6.13, 24.47], [2.16, 7.65, 24.5], [2.17, 9.04, 26.8], [0.01, 10.57, 26.59], [0.01, 6.48, 28.38], [2.17, 7.75, 29.14], [4.31, 12.68, 7.72], [2.15, 13.96, 6.94], [2.16, 15.25, 9.27], [0.0, 16.79, 9.4], [0.0, 12.23, 11.54], [2.16, 13.77, 11.51], [2.16, 15.27, 13.69], [0.0, 16.8, 13.69], [0.0, 12.22, 15.85], [2.16, 13.75, 15.85], [2.16, 15.27, 18.01], [0.0, 16.8, 18.01], [0.0, 12.22, 20.17], [2.16, 13.75, 20.17], [2.16, 15.27, 22.33], [0.0, 16.8, 22.33], [0.0, 12.22, 24.5], [2.16, 13.78, 24.52], [2.16, 15.27, 26.77], [4.32, 16.83, 26.69], [0.01, 12.6, 28.21], [2.17, 13.82, 28.99], [1.61, 11.4, 46.64], [3.77, 8.03, 46.64], [0.11, 11.24, 46.82], [2.27, 8.18, 46.82], [1.72, 8.96, 45.53], [3.88, 10.46, 45.53], [0.09, 8.93, 45.5], [2.25, 10.49, 45.5], [1.71, 11.24, 44.12], [3.87, 8.18, 44.12], [0.08, 11.22, 44.14], [2.24, 8.2, 44.14], [1.72, 8.95, 42.79], [3.88, 10.48, 42.79], [0.08, 8.94, 42.79], [2.24, 10.48, 42.79], [1.72, 11.24, 41.44], [3.88, 8.18, 41.44], [0.08, 11.23, 41.44], [2.24, 8.19, 41.44], [1.72, 8.95, 40.08], [3.88, 10.48, 40.08], [0.08, 8.94, 40.08], [2.24, 10.48, 40.08], [1.72, 11.24, 38.73], [3.88, 8.18, 38.73], [0.08, 11.23, 38.73], [2.24, 8.19, 38.73], [1.72, 8.95, 37.37], [3.88, 10.48, 37.37], [0.08, 8.94, 37.37], [2.24, 10.48, 37.37], [1.72, 11.23, 36.03], [3.88, 8.19, 36.02], [0.09, 11.23, 36.02], [2.25, 8.19, 36.02], [1.72, 8.95, 34.68], [3.87, 10.47, 34.69], [0.08, 8.93, 34.67], [2.24, 10.49, 34.67], [1.72, 11.25, 33.28], [3.88, 8.17, 33.28], [0.09, 11.23, 33.31], [2.25, 8.2, 33.29], [1.62, 9.11, 32.14], [3.77, 10.32, 32.19], [0.11, 8.96, 31.98], [2.27, 10.49, 31.98], [1.61, 6.82, 46.64], [3.77, 3.44, 46.64], [0.11, 6.66, 46.82], [2.27, 3.6, 46.82], [1.72, 4.38, 45.53], [3.88, 5.88, 45.53], [0.09, 4.35, 45.5], [2.25, 5.91, 45.5], [1.71, 6.66, 44.12], [3.87, 3.6, 44.12], [0.08, 6.64, 44.14], [2.24, 3.62, 44.14], [1.72, 4.36, 42.79], [3.88, 5.89, 42.79], [0.08, 4.35, 42.79], [2.24, 5.9, 42.79], [1.72, 6.66, 41.44], [3.88, 3.6, 41.44], [0.08, 6.65, 41.44], [2.24, 3.61, 41.44], [1.72, 4.36, 40.08], [3.88, 5.89, 40.08], [0.08, 4.35, 40.08], [2.24, 5.9, 40.08], [1.72, 6.66, 38.73], [3.88, 3.6, 38.73], [0.08, 6.65, 38.73], [2.24, 3.61, 38.73], [1.72, 4.36, 37.37], [3.88, 5.89, 37.37], [0.08, 4.35, 37.37], [2.24, 5.9, 37.37], [1.72, 6.66, 36.03], [3.88, 3.6, 36.03], [0.09, 6.65, 36.02], [2.25, 3.61, 36.02], [1.72, 4.37, 34.69], [3.88, 5.89, 34.7], [0.08, 4.35, 34.66], [2.24, 5.91, 34.67], [1.72, 6.68, 33.28], [3.88, 3.58, 33.28], [0.09, 6.64, 33.31], [2.25, 3.61, 33.31], [1.61, 4.52, 32.18], [3.77, 5.72, 32.2], [0.11, 4.36, 31.97], [2.28, 5.88, 31.98], [1.61, 2.23, 46.64], [3.77, 17.19, 46.64], [0.11, 2.08, 46.82], [2.27, 17.35, 46.82], [1.72, 18.13, 45.53], [3.88, 1.3, 45.53], [0.09, 18.1, 45.5], [2.25, 1.32, 45.5], [1.71, 2.08, 44.12], [3.87, 17.34, 44.12], [0.08, 2.06, 44.14], [2.24, 17.36, 44.14], [1.72, 18.11, 42.79], [3.88, 1.31, 42.79], [0.08, 18.1, 42.79], [2.24, 1.32, 42.79], [1.72, 2.07, 41.44], [3.88, 17.35, 41.44], [0.08, 2.06, 41.44], [2.24, 17.36, 41.44], [1.72, 18.11, 40.08], [3.88, 1.31, 40.08], [0.08, 18.1, 40.08], [2.24, 1.32, 40.08], [1.72, 2.07, 38.73], [3.88, 17.35, 38.73], [0.08, 2.06, 38.73], [2.24, 17.36, 38.73], [1.72, 18.11, 37.37], [3.88, 1.31, 37.37], [0.08, 18.1, 37.37], [2.24, 1.32, 37.37], [1.72, 2.08, 36.03], [3.88, 17.35, 36.03], [0.09, 2.07, 36.03], [2.25, 17.36, 36.03], [1.72, 18.12, 34.71], [3.88, 1.31, 34.71], [0.09, 18.1, 34.67], [2.25, 1.33, 34.68], [1.72, 2.09, 33.3], [3.88, 17.32, 33.3], [0.09, 2.06, 33.32], [2.25, 17.36, 33.34], [1.61, 18.26, 32.22], [3.78, 1.14, 32.21], [0.12, 18.11, 31.99], [2.28, 1.28, 32.02], [1.61, 15.98, 46.64], [3.77, 12.61, 46.64], [0.11, 15.82, 46.82], [2.27, 12.76, 46.82], [1.72, 13.55, 45.53], [3.88, 15.04, 45.53], [0.09, 13.52, 45.5], [2.25, 15.07, 45.5], [1.71, 15.83, 44.12], [3.87, 12.76, 44.12], [0.08, 15.81, 44.14], [2.24, 12.78, 44.14], [1.72, 13.53, 42.79], [3.88, 15.06, 42.79], [0.08, 13.52, 42.79], [2.24, 15.07, 42.79], [1.72, 15.82, 41.44], [3.88, 12.77, 41.44], [0.08, 15.81, 41.44], [2.24, 12.78, 41.44], [1.72, 13.53, 40.08], [3.88, 15.06, 40.08], [0.08, 13.52, 40.08], [2.24, 15.07, 40.08], [1.72, 15.82, 38.73], [3.88, 12.77, 38.73], [0.08, 15.81, 38.73], [2.24, 12.78, 38.73], [1.72, 13.53, 37.37], [3.88, 15.06, 37.37], [0.08, 13.52, 37.37], [2.24, 15.07, 37.37], [1.72, 15.82, 36.04], [3.88, 12.76, 36.03], [0.09, 15.81, 36.03], [2.25, 12.77, 36.03], [1.71, 13.53, 34.7], [3.87, 15.05, 34.71], [0.08, 13.52, 34.68], [2.24, 15.07, 34.69], [1.72, 15.83, 33.32], [3.88, 12.75, 33.29], [0.09, 15.81, 33.33], [2.24, 12.78, 33.32], [1.61, 13.7, 32.19], [3.77, 14.9, 32.21], [0.11, 13.54, 32.0], [2.27, 15.07, 32.02]], "relaxed_positions_A": [[4.31, 0.46, 7.72], [2.15, 1.74, 6.94], [2.16, 3.03, 9.27], [0.0, 4.57, 9.4], [0.0, 0.01, 11.54], [2.16, 1.55, 11.51], [2.16, 3.05, 13.69], [0.0, 4.58, 13.69], [0.0, 0.0, 15.85], [2.16, 1.53, 15.85], [2.16, 3.05, 18.01], [0.0, 4.58, 18.01], [0.0, 0.0, 20.17], [2.16, 1.53, 20.17], [2.16, 3.05, 22.33], [0.0, 4.58, 22.33], [-0.0, 0.0, 24.48], [2.16, 1.53, 24.48], [2.15, 3.05, 26.65], [4.31, 4.59, 26.59], [4.29, 0.54, 28.36], [2.13, 1.89, 29.03], [4.31, 6.57, 7.72], [2.15, 7.85, 6.94], [2.16, 9.14, 9.27], [0.0, 10.68, 9.4], [0.0, 6.12, 11.54], [2.16, 7.66, 11.51], [2.16, 9.16, 13.69], [0.0, 10.69, 13.69], [0.0, 6.11, 15.85], [2.16, 7.64, 15.85], [2.16, 9.16, 18.01], [0.0, 10.69, 18.01], [0.0, 6.11, 20.17], [2.16, 7.64, 20.17], [2.16, 9.16, 22.33], [0.0, 10.69, 22.33], [-0.0, 6.14, 24.45], [2.16, 7.65, 24.5], [2.16, 9.05, 26.76], [-0.0, 10.58, 26.6], [0.0, 6.5, 28.37], [2.16, 7.79, 29.14], [4.31, 12.68, 7.72], [2.15, 13.96, 6.94], [2.16, 15.25, 9.27], [0.0, 16.79, 9.4], [0.0, 12.23, 11.54], [2.16, 13.77, 11.51], [2.16, 15.27, 13.69], [0.0, 16.8, 13.69], [0.0, 12.22, 15.85], [2.16, 13.75, 15.85], [2.16, 15.27, 18.01], [0.0, 16.8, 18.01], [0.0, 12.22, 20.17], [2.16, 13.75, 20.17], [2.16, 15.27, 22.33], [0.0, 16.8, 22.33], [-0.0, 12.22, 24.49], [2.16, 13.77, 24.52], [2.15, 15.28, 26.73], [4.31, 16.83, 26.68], [0.01, 12.59, 28.23], [2.17, 13.86, 28.97], [1.61, 11.4, 46.68], [3.77, 8.03, 46.68], [0.12, 11.24, 46.87], [2.28, 8.18, 46.87], [1.72, 8.96, 45.58], [3.88, 10.46, 45.58], [0.09, 8.94, 45.54], [2.25, 10.49, 45.54], [1.72, 11.24, 44.17], [3.88, 8.18, 44.17], [0.09, 11.23, 44.18], [2.25, 8.2, 44.18], [1.72, 8.95, 42.83], [3.88, 10.48, 42.84], [0.09, 8.94, 42.83], [2.25, 10.49, 42.83], [1.72, 11.24, 41.48], [3.88, 8.19, 41.48], [0.09, 11.23, 41.48], [2.25, 8.19, 41.48], [1.72, 8.95, 40.13], [3.88, 10.48, 40.13], [0.09, 8.94, 40.13], [2.25, 10.49, 40.13], [1.72, 11.24, 38.77], [3.88, 8.19, 38.77], [0.09, 11.23, 38.77], [2.25, 8.19, 38.77], [1.72, 8.95, 37.42], [3.88, 10.48, 37.42], [0.09, 8.94, 37.42], [2.25, 10.49, 37.42], [1.72, 11.23, 36.05], [3.88, 8.19, 36.05], [0.09, 11.23, 36.06], [2.25, 8.2, 36.06], [1.72, 8.95, 34.7], [3.88, 10.47, 34.72], [0.08, 8.93, 34.7], [2.24, 10.49, 34.7], [1.72, 11.25, 33.29], [3.88, 8.18, 33.29], [0.09, 11.23, 33.34], [2.25, 8.2, 33.32], [1.63, 9.09, 32.12], [3.77, 10.32, 32.19], [0.11, 8.96, 32.01], [2.28, 10.48, 32.0], [1.61, 6.82, 46.68], [3.77, 3.44, 46.68], [0.12, 6.66, 46.87], [2.28, 3.6, 46.87], [1.72, 4.38, 45.58], [3.88, 5.88, 45.58], [0.09, 4.35, 45.54], [2.25, 5.91, 45.54], [1.72, 6.66, 44.17], [3.88, 3.6, 44.17], [0.09, 6.64, 44.18], [2.25, 3.62, 44.18], [1.72, 4.37, 42.83], [3.88, 5.89, 42.84], [0.09, 4.36, 42.83], [2.25, 5.9, 42.83], [1.72, 6.66, 41.48], [3.88, 3.6, 41.48], [0.09, 6.65, 41.48], [2.25, 3.61, 41.48], [1.72, 4.37, 40.13], [3.88, 5.89, 40.13], [0.09, 4.36, 40.13], [2.25, 5.9, 40.13], [1.72, 6.66, 38.77], [3.88, 3.6, 38.77], [0.09, 6.65, 38.77], [2.25, 3.61, 38.77], [1.72, 4.37, 37.42], [3.88, 5.89, 37.42], [0.09, 4.36, 37.42], [2.25, 5.9, 37.42], [1.72, 6.66, 36.05], [3.88, 3.61, 36.06], [0.09, 6.65, 36.06], [2.25, 3.62, 36.06], [1.72, 4.37, 34.72], [3.88, 5.9, 34.72], [0.09, 4.35, 34.7], [2.25, 5.91, 34.7], [1.73, 6.67, 33.29], [3.89, 3.59, 33.3], [0.09, 6.64, 33.33], [2.25, 3.61, 33.34], [1.62, 4.5, 32.18], [3.78, 5.73, 32.2], [0.12, 4.36, 32.01], [2.28, 5.87, 32.01], [1.61, 2.24, 46.68], [3.77, 17.19, 46.68], [0.12, 2.08, 46.87], [2.28, 17.35, 46.87], [1.72, 18.13, 45.58], [3.88, 1.3, 45.58], [0.09, 18.1, 45.54], [2.25, 1.33, 45.54], [1.72, 2.08, 44.17], [3.88, 17.35, 44.17], [0.09, 2.06, 44.18], [2.25, 17.36, 44.18], [1.72, 18.11, 42.83], [3.88, 1.31, 42.84], [0.09, 18.1, 42.83], [2.25, 1.32, 42.83], [1.72, 2.07, 41.48], [3.88, 17.35, 41.48], [0.09, 2.06, 41.48], [2.25, 17.36, 41.48], [1.72, 18.11, 40.13], [3.88, 1.31, 40.13], [0.09, 18.1, 40.13], [2.25, 1.32, 40.13], [1.72, 2.07, 38.77], [3.88, 17.35, 38.77], [0.09, 2.06, 38.77], [2.25, 17.36, 38.77], [1.72, 18.11, 37.42], [3.88, 1.31, 37.42], [0.09, 18.1, 37.42], [2.25, 1.32, 37.42], [1.72, 2.08, 36.07], [3.88, 17.35, 36.06], [0.09, 2.07, 36.07], [2.25, 17.36, 36.07], [1.72, 18.12, 34.74], [3.88, 1.31, 34.73], [0.09, 18.1, 34.71], [2.25, 1.33, 34.72], [1.73, 2.08, 33.33], [3.88, 17.33, 33.32], [0.09, 2.06, 33.35], [2.25, 17.36, 33.37], [1.62, 18.24, 32.22], [3.78, 1.15, 32.21], [0.12, 18.1, 32.02], [2.28, 1.28, 32.07], [1.61, 15.98, 46.68], [3.77, 12.61, 46.68], [0.12, 15.82, 46.87], [2.28, 12.77, 46.87], [1.72, 13.55, 45.58], [3.88, 15.04, 45.58], [0.09, 13.52, 45.54], [2.25, 15.07, 45.54], [1.72, 15.83, 44.17], [3.88, 12.76, 44.17], [0.09, 15.81, 44.18], [2.25, 12.78, 44.18], [1.72, 13.53, 42.83], [3.88, 15.06, 42.84], [0.09, 13.52, 42.83], [2.25, 15.07, 42.83], [1.72, 15.82, 41.48], [3.88, 12.77, 41.48], [0.09, 15.81, 41.48], [2.25, 12.78, 41.48], [1.72, 13.53, 40.13], [3.88, 15.06, 40.13], [0.09, 13.52, 40.13], [2.25, 15.07, 40.13], [1.72, 15.82, 38.77], [3.88, 12.77, 38.77], [0.09, 15.81, 38.77], [2.25, 12.78, 38.77], [1.72, 13.53, 37.42], [3.88, 15.06, 37.42], [0.09, 13.52, 37.42], [2.25, 15.07, 37.42], [1.72, 15.82, 36.07], [3.88, 12.76, 36.06], [0.09, 15.81, 36.07], [2.25, 12.77, 36.06], [1.72, 13.53, 34.72], [3.88, 15.05, 34.73], [0.08, 13.51, 34.71], [2.25, 15.07, 34.73], [1.72, 15.83, 33.34], [3.88, 12.76, 33.3], [0.09, 15.81, 33.36], [2.25, 12.78, 33.34], [1.62, 13.69, 32.18], [3.77, 14.91, 32.21], [0.11, 13.55, 32.02], [2.28, 15.07, 32.07]], "largest_force_eV_per_A": 0.04}, "run_times": ["structure search with the learned potential PET-MAD and D3 (258 atoms): 537 s on 16 vCPUs (AMD EPYC).", "r²SCAN+rVV10 potentials and edges of a bulk crystal in our DFT code, 2 runs (2 to 4 atoms): 3 to 4 s each on 16 vCPUs (AMD EPYC).", "HSE06 band edges of a bulk crystal in our DFT code, 2 runs (2 to 4 atoms): 4 to 8 s each on 16 vCPUs (AMD EPYC).", "r²SCAN+rVV10 relaxation of a slab in our DFT code, 3 runs (66 to 258 atoms): 85 to 861 s each on 16 vCPUs (AMD EPYC, Intel Xeon).", "r²SCAN+rVV10 single point of a slab in our DFT code, 3 runs (66 to 258 atoms): 65 to 323 s each on 16 vCPUs (AMD EPYC, Intel Xeon)."]}